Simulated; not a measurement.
{"formula": "Mg2NH", "space_group": "I4_1/amd", "property": "orbital make-up of the electronic states", "method": {"name": "r²SCAN, with Löwdin's projections of the states", "program": "our DFT code", "known_error": "In our tests on 61 crystals, our DFT code and VASP agreed within 0.05 eV on a centre and 1 point on a share nine times in ten, but another choice of orbitals often changes a share by 10 to 60% of itself, and typically moves a centre by 0.1 eV, or by 0.3 for an early metal's d and 0.7 for a metal's p."}, "notes": ["Our DFT code projects the states on free atoms' orbitals, made orthogonal by Löwdin's method, and our own script averages over energy, so counts and shares are approximate.", "A shell's centre is the mean energy of the middle 80% of its filled states, over all its element's atoms, and its marks are the means around their 10% and 90% points. Its count includes its share of the bonds, so a formally empty shell has one too.", "What a shell has below the lowest energy that is counted, as in the 2s bands of N, O and F, is left out, so its count can be short.", "Energies are from the valence-band top, and states are counted down to −12 eV. A shell may have gaps between its marks, so its centre is a mean and needn't be a level. Weight in a distant band can pull a mark far out, and the centre too.", "The shares of the highest filled and the lowest empty state are means over any states that are degenerate with them. Those within 0.3 eV can differ, since a flatter band nearby can outweigh that state.", "The remaining notes are on the crystal's structure and ground state.", "The gap in r²SCAN is typically 20 to 30% too narrow, by our tests."], "caution": "Some of these results are doubtful; see the notes after them.", "structure": {"origin_choice": 2, "cell": {"a": 4.16, "c": 9.886}, "sites": [["Mg", "8e", 0, 0.25, 0.0908], ["N", "4a", 0, 0.75, 0.125], ["H", "4b", 0, 0.25, 0.375]], "relaxed_in": "r²SCAN", "starting_structure": "a guess, made by putting other elements into another crystal's structure, and relaxing or resizing it with learned potentials"}, "values": {"filled_shells": {"N 2p": {"electrons_per_atom": 5.1, "centre_eV": -1.34, "lower_mark_eV": -3.3, "upper_mark_eV": -0.3}, "H 1s": {"electrons_per_atom": 1.7, "centre_eV": -3.34, "lower_mark_eV": -5.2, "upper_mark_eV": -0.6}}, "shares_within_0.3_eV_of_the_valence_band_top_percent": {"N 2p": 83, "H 1s": 11, "the rest": 5}, "shares_within_0.3_eV_of_the_conduction_band_bottom_percent": {"N 2p": 3, "H 1s": 1, "the rest": 96}, "shares_of_the_highest_filled_state_percent": {"N 2p": 96, "the rest": 4}, "shares_of_the_lowest_empty_state_percent": {"N 2p": 1, "the rest": 99}}, "ground_state": {"method": "r²SCAN", "program": "our DFT code", "energy_above_hull_meV_per_atom": 0, "magnetic_order": "none"}, "notes_on_the_results": {"notes": ["The rest of the states lies in shells that aren't named, such as most elements' outer s, or in no orbital, as between the atoms. At the conduction-band bottom it is so large that the named shells are a poor description. Most metals' empty p shells aren't projected on, so their neighbours' counts and shares take in part of that weight.", "The remaining notes are on the crystal's structure and ground state.", "Learned potentials relaxed some other structures of this formula and put them higher, and DFT didn't calculate them, so one may still be lower."]}, "run_times": {"this_property": ["Our DFT code, r²SCAN single point with density of states (8 atoms, 7×7×7 k-mesh, 15×15×15 k-mesh for the density of states): 5 s on 16 vCPUs (AMD EPYC)."]}}